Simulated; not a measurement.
{"material": "R-3m YOF(0001) on Pnma Ca₂Ge(100)", "family": "junctions of semiconductors and insulators", "design": {"substrate": "Ca2Ge", "film": "YOF", "fit": 1}, "method": "One abrupt interface between two stoichiometric slabs in vacuum, at 0 K, with the film strained to the substrate. Each crystal was relaxed beforehand in r²SCAN+rVV10 in VASP. The learned potential PET-MAD ranked its faces and endings, and with D3 chose the arrangement, and but for a ferromagnet set the film's thinning and inner displacements and each slab's far face, which DFT holds as they are. r²SCAN+rVV10 in our DFT code (PAW, 480 eV, dipole correction) relaxed up to 6 Å on each side of the interface, and the same atoms of each slab alone, for up to three pairs of endings. The values are those of the pair with the highest work of separation less what its two cuts cost in the potential. Band edges are those of the unstrained bulk crystals in HSE06, plus any spin–orbit shift from r²SCAN in VASP, lined up by the atoms' potentials in each slab's middle, and followed to the interface along any field there.", "check_against_measurements": {"summary": "The valence offsets were compared with published measurements on 103 pairs, whatever face was measured, and the conduction offsets on 40, many of them derived from measured gaps. They were 0.91 and 0.93 eV off (root mean square). Half of the valence offsets were within 0.38 eV, but 19 missed by over 1 eV, and the worst by 3.9 eV. Sorted afterwards, those with a face that is said to be made neutral by a partly filled plane, or with a warning of a field, did no better than predicting no change, and those with a gap of over 6 eV were about 1.2 eV off. The work and the dipole are unchecked. About a fifth of the library was added after this comparison: most of its magnets, ordered alloys and semimetals, every crystal of over 24 atoms, and those with Pr, Nd or a noble gas.", "properties": {"valence offset": {"bar": "missed, with a mean error in a change of 0.92 eV, against a bar of 0.35 and 1.76 for predicting no change", "least_change_taken_as_resolved": "0.95 eV"}, "conduction offset": {"bar": "missed, with a mean error in a change of 0.70 eV, against a bar of 0.35 and 1.42 for predicting no change", "least_change_taken_as_resolved": "0.95 eV"}}}, "warnings": ["Nothing tests whether the two crystals would react, or whether this interface could be grown. Other faces, endings or oxygen contents can give very different values."], "caution": "Some of these results are doubtful; see the notes after them.", "substrate": {"formula": "Ca2Ge", "space_group": "Pnma", "lattice_lengths_A": [7.615, 4.823, 8.999], "face": "(100)", "cells_in_the_ending": 1, "outer_planes_before_relaxing": "Ca, Ca at 1.0 Å, Ge₂ at 1.8 Å, Ca at 2.5 Å", "hse06_gap_eV": 0.69, "spin_orbit_coupling_included": true, "bare_ionisation_energy_eV": 2.42, "bare_electron_affinity_eV": 1.72}, "film": {"formula": "YOF", "space_group": "R-3m", "lattice_lengths_A": [3.786, 3.786, 18.832], "face": "(0001)", "cells_in_the_ending": 1, "outer_planes_before_relaxing": "F, Y at 1.0 Å, O at 1.6 Å", "hse06_gap_eV": 6.66, "spin_orbit_coupling_included": true, "bare_ionisation_energy_eV": 7.59, "bare_electron_affinity_eV": 0.93}, "fit": "7 cells of YOF(0001) on 2 of Ca₂Ge(100), with [5-4-10] along [010], in 86.8 Å² and 198 atoms; the film is strained by +3.7% and −3.7% in the plane and +0.3% along its normal", "values": {"valence_offset_eV": -5.96, "conduction_offset_eV": 0.0, "work_of_separation_J_per_m2": 0.46, "shortest_distance_across_A": 2.29, "interface_dipole_eV": -0.79, "alignment": "between types I and II, as the two conduction edges are nearly level"}, "standard_errors": {}, "definitions": {"valence_offset_eV": "The film's valence edge less the substrate's.", "conduction_offset_eV": "The film's conduction edge less the substrate's.", "work_of_separation_J_per_m2": "The energy to part the interface into two relaxed slabs, with the film still strained.", "shortest_distance_across_A": "The shortest distance between an atom of the substrate and one of the film.", "interface_dipole_eV": "How far joining raises the film's levels against the substrate's, from where a common vacuum level puts them."}, "search": ["the learned potential PET-MAD, with D3's dispersion, relaxed 32 placings, and has a work of separation of 0.90 J/m² for this one", "Ca₂Ge ends, before relaxing and in one cell of its face, in Ca, Ca at 1.0 Å, Ge₂ at 1.8 Å, Ca at 2.5 Å", "YOF ends, before relaxing and in one cell of its face, in F, Y at 1.0 Å, O at 1.6 Å"], "other_endings": [], "bonding": "shortest distance across 2.29 Å (F–Ca, the film's atom first); contacts within 1.17 times their covalent radii and 0.7 Å of both atoms' shortest: F–Ca 6.9 per nm² at 2.29–2.67 Å", "structure": {"cell_A": [[-9.646, 0.0, 0.0], [-4.823, -8.999, 0.0], [0.0, 0.0, 56.0]], "symbols": "Ca Ca Ge Ge Ca Ca Ca Ca Ge Ge Ca Ca Ca Ca Ge Ge Ca Ca Ca Ca Ge Ge Ca Ca Ca Ca Ge Ge Ca Ca Ca Ca Ge Ge Ca Ca Ca Ca Ge Ge Ca Ca Ca Ca Ge Ge Ca Ca Ca Ca Ge Ge Ca Ca Ca Ca Ge Ge Ca Ca Ca Ca Ge Ge Ca Ca Ca Ca Ge Ge Ca Ca F Y O O Y F F Y O O Y F F Y O O Y F F Y O O Y F F Y O O Y F F Y O O Y F F Y O O Y F F Y O O Y F F Y O O Y F F Y O O Y F F Y O O Y F F Y O O Y F F Y O O Y F F Y O O Y F F Y O O Y F F Y O O Y F F Y O O Y F F Y O O Y F F Y O O Y F F Y O O Y F F Y O O Y F", "substrate_atoms": 72, "positions_from_the_learned_potential_A": [[-8.44, -1.68, 7.21], [-8.44, -5.35, 7.68], [-6.03, -3.44, 8.3], [-8.44, -8.03, 8.77], [-6.03, -0.52, 9.4], [-6.03, -6.1, 10.29], [-8.44, -2.88, 10.65], [-8.44, -8.31, 11.74], [-6.03, -0.93, 12.39], [-8.44, -5.43, 12.45], [-6.03, -3.81, 13.15], [-6.03, -7.39, 14.18], [-8.44, -1.6, 14.46], [-8.44, -5.19, 15.5], [-6.03, -3.57, 16.2], [-8.44, -8.07, 16.25], [-6.03, -0.69, 16.96], [-6.03, -6.1, 17.99], [-8.44, -2.89, 18.27], [-8.44, -8.31, 19.31], [-6.03, -0.93, 20.01], [-8.44, -5.43, 20.06], [-6.03, -3.81, 20.76], [-6.03, -7.39, 21.8], [-8.44, -1.6, 22.08], [-8.44, -5.19, 23.11], [-6.03, -3.57, 23.82], [-8.46, -8.07, 23.73], [-6.03, -0.68, 24.54], [-5.99, -5.99, 25.73], [-8.45, -2.9, 25.95], [-8.41, -8.41, 26.77], [-6.02, -0.93, 27.52], [-8.47, -5.48, 27.68], [-6.23, -3.55, 28.86], [-6.13, -7.09, 29.22], [-3.62, -1.68, 7.21], [-3.62, -5.35, 7.68], [-10.85, -3.44, 8.3], [-13.26, -8.03, 8.77], [-1.2, -0.52, 9.4], [-10.85, -6.1, 10.29], [-3.62, -2.88, 10.65], [-13.26, -8.31, 11.74], [-1.21, -0.93, 12.39], [-3.62, -5.43, 12.45], [-10.85, -3.81, 13.15], [-10.85, -7.39, 14.18], [-3.62, -1.6, 14.46], [-3.62, -5.19, 15.5], [-10.85, -3.57, 16.2], [-13.26, -8.07, 16.25], [-1.21, -0.69, 16.96], [-10.85, -6.1, 17.99], [-3.62, -2.89, 18.27], [-13.26, -8.31, 19.31], [-1.21, -0.93, 20.01], [-3.62, -5.43, 20.06], [-10.85, -3.81, 20.76], [-10.85, -7.39, 21.8], [-3.62, -1.6, 22.08], [-3.62, -5.19, 23.11], [-10.85, -3.57, 23.82], [-13.26, -8.07, 23.78], [-1.22, -0.68, 24.49], [-10.86, -6.05, 25.6], [-3.65, -2.91, 26.12], [-13.32, -8.44, 26.89], [-1.25, -0.96, 27.4], [-3.54, -5.51, 27.98], [-10.8, -3.64, 28.63], [-10.85, -7.28, 28.92], [-13.26, -7.5, 48.79], [-4.34, -5.31, 47.72], [-5.68, -7.05, 47.14], [-4.38, -5.29, 45.46], [-5.03, -3.17, 44.9], [-13.32, -7.43, 43.83], [-11.97, -5.7, 42.48], [-13.35, -7.42, 41.42], [-4.36, -5.29, 40.86], [-13.36, -7.41, 39.15], [-4.37, -5.29, 38.59], [-5.74, -7.0, 37.53], [-4.42, -5.24, 36.12], [-5.12, -3.11, 35.14], [-13.32, -7.41, 34.52], [-12.11, -5.59, 32.67], [-13.38, -7.43, 32.32], [-5.66, -5.14, 30.41], [-2.92, -3.64, 48.79], [-3.65, -1.45, 47.72], [-4.99, -3.2, 47.14], [-3.69, -1.44, 45.46], [-9.17, -8.31, 44.9], [-2.98, -3.58, 43.83], [-1.64, -1.85, 42.48], [-3.01, -3.56, 41.42], [-3.67, -1.44, 40.86], [-3.02, -3.56, 39.15], [-3.68, -1.43, 38.59], [-5.05, -3.15, 37.53], [-3.75, -1.39, 36.12], [-9.27, -8.27, 35.17], [-3.0, -3.51, 34.5], [-1.61, -1.73, 32.81], [-2.99, -3.41, 32.29], [-3.73, -1.35, 31.25], [-9.81, -6.22, 48.79], [-10.54, -4.02, 47.72], [-11.88, -5.77, 47.14], [-10.58, -4.01, 45.46], [-1.59, -1.89, 44.9], [-9.87, -6.15, 43.83], [-8.53, -4.42, 42.48], [-9.9, -6.13, 41.42], [-10.56, -4.01, 40.86], [-9.91, -6.13, 39.15], [-10.57, -4.0, 38.59], [-11.94, -5.72, 37.53], [-10.65, -3.96, 36.14], [-1.65, -1.79, 35.16], [-9.96, -6.12, 34.55], [-8.67, -4.4, 32.84], [-9.94, -6.16, 32.38], [-10.67, -3.68, 30.94], [-9.12, -2.36, 48.79], [-0.21, -0.17, 47.72], [-1.54, -1.91, 47.14], [-0.25, -0.15, 45.46], [-5.72, -7.03, 44.9], [-9.18, -2.29, 43.83], [-7.84, -0.56, 42.48], [-9.21, -2.27, 41.42], [-0.22, -0.15, 40.86], [-9.22, -2.27, 39.15], [-0.23, -0.15, 38.59], [-1.6, -1.86, 37.53], [-0.28, -0.1, 36.12], [-5.8, -6.95, 35.16], [-9.19, -2.27, 34.55], [-7.93, -0.53, 32.71], [-9.2, -2.31, 32.34], [-5.33, -8.51, 30.91], [-6.37, -4.93, 48.79], [-7.1, -2.74, 47.72], [-8.43, -4.48, 47.14], [-7.13, -2.72, 45.46], [-7.79, -0.6, 44.9], [-6.43, -4.86, 43.83], [-5.08, -3.13, 42.48], [-6.46, -4.85, 41.42], [-7.11, -2.72, 40.86], [-6.47, -4.84, 39.15], [-7.12, -2.72, 38.59], [-8.49, -4.43, 37.53], [-7.18, -2.67, 36.15], [-7.86, -0.54, 35.15], [-6.5, -4.81, 34.61], [-5.14, -3.16, 32.75], [-6.58, -4.84, 32.4], [-7.21, -2.74, 31.04], [-5.68, -1.07, 48.79], [-11.23, -7.88, 47.72], [-7.74, -0.63, 47.14], [-11.27, -7.86, 45.46], [-11.92, -5.74, 44.9], [-5.74, -1.0, 43.83], [-9.22, -8.27, 42.48], [-5.77, -0.99, 41.42], [-11.24, -7.87, 40.86], [-5.78, -0.98, 39.15], [-11.26, -7.86, 38.59], [-7.8, -0.58, 37.53], [-11.32, -7.85, 36.13], [-12.03, -5.65, 35.14], [-5.79, -1.03, 34.49], [-9.33, -8.24, 32.87], [-5.78, -1.01, 32.26], [-11.27, -7.73, 31.09], [-7.06, -8.79, 48.79], [-7.79, -6.6, 47.72], [-9.12, -8.34, 47.14], [-7.82, -6.58, 45.46], [-8.48, -4.46, 44.9], [-7.11, -8.72, 43.83], [-5.77, -6.99, 42.48], [-7.14, -8.7, 41.42], [-7.8, -6.58, 40.86], [-7.16, -8.7, 39.15], [-7.81, -6.57, 38.59], [-9.18, -8.29, 37.53], [-7.89, -6.55, 36.13], [-8.58, -4.39, 35.21], [-7.16, -8.67, 34.56], [-5.8, -6.87, 32.88], [-7.2, -8.65, 32.37], [-7.91, -6.67, 31.18]], "relaxed_positions_A": [[-8.44, -1.68, 7.21], [-8.44, -5.35, 7.68], [-6.03, -3.44, 8.3], [-8.44, -8.03, 8.77], [-6.03, -0.52, 9.4], [-6.03, -6.1, 10.29], [-8.44, -2.88, 10.65], [-8.44, -8.31, 11.74], [-6.03, -0.93, 12.39], [-8.44, -5.43, 12.45], [-6.03, -3.81, 13.15], [-6.03, -7.39, 14.18], [-8.44, -1.6, 14.46], [-8.44, -5.19, 15.5], [-6.03, -3.57, 16.2], [-8.44, -8.07, 16.25], [-6.03, -0.69, 16.96], [-6.03, -6.1, 17.99], [-8.44, -2.89, 18.27], [-8.44, -8.31, 19.31], [-6.03, -0.93, 20.01], [-8.44, -5.43, 20.06], [-6.03, -3.81, 20.76], [-6.03, -7.39, 21.8], [-8.44, -1.6, 22.08], [-8.44, -5.19, 23.11], [-6.03, -3.57, 23.82], [-8.45, -8.04, 23.87], [-6.03, -0.71, 24.59], [-6.06, -6.09, 25.62], [-8.48, -2.96, 26.01], [-8.42, -8.48, 26.93], [-6.05, -0.99, 27.56], [-8.53, -5.56, 27.88], [-6.22, -3.62, 28.78], [-6.02, -7.12, 29.13], [-3.62, -1.68, 7.21], [-3.62, -5.35, 7.68], [-10.85, -3.44, 8.3], [-13.26, -8.03, 8.77], [-1.2, -0.52, 9.4], [-10.85, -6.1, 10.29], [-3.62, -2.88, 10.65], [-13.26, -8.31, 11.74], [-1.21, -0.93, 12.39], [-3.62, -5.43, 12.45], [-10.85, -3.81, 13.15], [-10.85, -7.39, 14.18], [-3.62, -1.6, 14.46], [-3.62, -5.19, 15.5], [-10.85, -3.57, 16.2], [-13.26, -8.07, 16.25], [-1.21, -0.69, 16.96], [-10.85, -6.1, 17.99], [-3.62, -2.89, 18.27], [-13.26, -8.31, 19.31], [-1.21, -0.93, 20.01], [-3.62, -5.43, 20.06], [-10.85, -3.81, 20.76], [-10.85, -7.39, 21.8], [-3.62, -1.6, 22.08], [-3.62, -5.19, 23.11], [-10.85, -3.57, 23.82], [-13.27, -8.05, 23.87], [-1.24, -0.72, 24.57], [-10.84, -6.12, 25.55], [-3.66, -2.96, 26.12], [-13.33, -8.5, 26.9], [-1.24, -1.0, 27.57], [-3.58, -5.56, 27.92], [-10.82, -3.72, 28.65], [-10.95, -7.32, 28.89], [-13.21, -7.49, 48.71], [-4.3, -5.3, 47.63], [-5.63, -7.04, 47.06], [-4.33, -5.28, 45.37], [-4.98, -3.16, 44.81], [-13.27, -7.42, 43.74], [-11.93, -5.69, 42.39], [-13.3, -7.4, 41.34], [-4.31, -5.28, 40.78], [-13.31, -7.4, 39.06], [-4.32, -5.27, 38.5], [-5.69, -6.99, 37.44], [-4.37, -5.22, 36.08], [-5.09, -3.07, 35.03], [-13.27, -7.39, 34.47], [-12.08, -5.56, 32.7], [-13.35, -7.38, 32.21], [-5.64, -5.17, 30.4], [-2.88, -3.63, 48.71], [-3.61, -1.44, 47.63], [-4.94, -3.18, 47.06], [-3.64, -1.42, 45.37], [-9.12, -8.3, 44.81], [-2.93, -3.56, 43.74], [-1.59, -1.83, 42.39], [-2.96, -3.54, 41.34], [-3.62, -1.42, 40.78], [-2.97, -3.54, 39.06], [-3.63, -1.42, 38.5], [-5.0, -3.13, 37.44], [-3.71, -1.37, 36.08], [-9.25, -8.23, 35.03], [-2.96, -3.47, 34.45], [-1.58, -1.7, 32.78], [-2.97, -3.38, 32.2], [-3.69, -1.32, 31.31], [-9.77, -6.2, 48.71], [-10.5, -4.01, 47.63], [-11.83, -5.75, 47.06], [-10.53, -3.99, 45.37], [-1.54, -1.87, 44.81], [-9.82, -6.13, 43.74], [-8.48, -4.4, 42.39], [-9.85, -6.12, 41.34], [-10.51, -3.99, 40.78], [-9.86, -6.11, 39.06], [-10.52, -3.99, 38.5], [-11.89, -5.7, 37.44], [-10.61, -3.94, 36.1], [-1.61, -1.76, 35.04], [-9.91, -6.1, 34.47], [-8.66, -4.34, 32.8], [-9.91, -6.1, 32.21], [-10.65, -3.71, 31.01], [-9.08, -2.34, 48.71], [-0.16, -0.15, 47.63], [-1.5, -1.9, 47.06], [-0.2, -0.14, 45.37], [-5.67, -7.01, 44.81], [-9.13, -2.28, 43.74], [-7.79, -0.55, 42.39], [-9.16, -2.26, 41.34], [-0.17, -0.14, 40.78], [-9.17, -2.26, 39.06], [-0.18, -0.13, 38.5], [-1.55, -1.85, 37.44], [-0.24, -0.08, 36.09], [-5.76, -6.91, 35.06], [-9.16, -2.24, 34.47], [-7.92, -0.49, 32.69], [-9.19, -2.27, 32.18], [-5.29, -8.49, 30.95], [-6.32, -4.92, 48.71], [-7.05, -2.72, 47.63], [-8.39, -4.47, 47.06], [-7.09, -2.71, 45.37], [-7.74, -0.59, 44.81], [-6.38, -4.85, 43.74], [-5.04, -3.12, 42.39], [-6.41, -4.83, 41.34], [-7.06, -2.71, 40.78], [-6.42, -4.83, 39.06], [-7.07, -2.7, 38.5], [-8.44, -4.42, 37.44], [-7.14, -2.64, 36.12], [-7.83, -0.51, 35.02], [-6.48, -4.78, 34.56], [-5.1, -3.13, 32.74], [-6.56, -4.8, 32.3], [-7.16, -2.74, 31.12], [-5.63, -1.06, 48.71], [-11.18, -7.87, 47.63], [-7.7, -0.61, 47.06], [-11.22, -7.85, 45.37], [-11.87, -5.73, 44.81], [-5.69, -0.99, 43.74], [-9.17, -8.26, 42.39], [-5.72, -0.97, 41.34], [-11.2, -7.85, 40.78], [-5.73, -0.97, 39.06], [-11.21, -7.84, 38.5], [-7.76, -0.56, 37.44], [-11.27, -7.84, 36.1], [-11.99, -5.62, 35.0], [-5.76, -0.99, 34.41], [-9.32, -8.21, 32.8], [-5.77, -0.98, 32.12], [-11.27, -7.72, 31.12], [-7.01, -8.77, 48.71], [-7.74, -6.58, 47.63], [-9.07, -8.32, 47.06], [-7.78, -6.56, 45.37], [-8.43, -4.44, 44.81], [-7.07, -8.7, 43.74], [-5.72, -6.97, 42.39], [-7.1, -8.69, 41.34], [-7.75, -6.56, 40.78], [-7.11, -8.68, 39.06], [-7.76, -6.56, 38.5], [-9.13, -8.27, 37.44], [-7.86, -6.53, 36.1], [-8.56, -4.36, 35.08], [-7.13, -8.64, 34.48], [-5.74, -6.82, 32.87], [-7.18, -8.62, 32.26], [-7.82, -6.6, 31.32]], "largest_force_eV_per_A": 0.059}, "notes_on_the_results": {"known_limit": "An outer plane is only partly filled on Ca₂Ge(100) (which keeps Ca of a plane of Ca₂). Such a face's bare levels may be far from a real surface's, and so may the line-up where the crystals hardly bond. The comparison with measurements didn't count these among its partly filled polar planes. The crystals have begun to react or mix, which the values include, where atoms have lost at least half of their shortest bonds to their own crystal and are bonded to the other: 1 F of YOF (from Y to Ca). Our DFT code often warns that a k-mesh, which is shifted off Γ, lacks the crystal's symmetry. For 107 bulk crystals with that warning, the HSE06 gaps were within 0.1 eV of VASP's. Its effect on the slabs is untested.", "warnings": ["The interface has rearranged, moving an atom of F in YOF by 1.5 Å. The work includes that, and another search could end elsewhere."]}, "run_times": ["structure search with the learned potential PET-MAD and D3 (198 atoms): 335 s on 16 vCPUs (AMD EPYC).", "r²SCAN+rVV10 potentials and edges of a bulk crystal in our DFT code, 2 runs (6 to 12 atoms): 6 to 11 s each on 16 vCPUs (AMD EPYC).", "HSE06 band edges of a bulk crystal in our DFT code, 2 runs (6 to 12 atoms): 9 to 10 s each on 16 vCPUs (AMD EPYC).", "r²SCAN+rVV10 relaxation of a slab in our DFT code, 3 runs (72 to 198 atoms): 80 to 1,396 s each on 16 vCPUs (AMD EPYC, Intel Xeon).", "r²SCAN+rVV10 single point of a slab in our DFT code (198 atoms): 339 s on 60 vCPUs (AMD EPYC).", "r²SCAN+rVV10 single point of a slab in our DFT code, 2 runs (72 to 126 atoms): 129 to 257 s each on 16 vCPUs (AMD EPYC, Intel Xeon)."]}